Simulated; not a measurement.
{"formula": "LaAg2Sn2", "space_group": "P4/nmm", "property": "orbital make-up of the electronic states", "method": {"name": "r²SCAN, with Löwdin's projections of the states", "program": "our DFT code", "known_error": "In our tests on 61 crystals, our DFT code and VASP agreed within 0.05 eV on a centre and 1 point on a share nine times in ten, but another choice of orbitals often changes a share by 10 to 60% of itself, and typically moves a centre by 0.1 eV, or by 0.3 for an early metal's d and 0.7 for a metal's p."}, "notes": ["Our DFT code projects the states on free atoms' orbitals, made orthogonal by Löwdin's method, and our own script averages over energy, so counts and shares are approximate.", "A shell's centre is the mean energy of the middle 80% of its filled states, over all its element's atoms, and its marks are the means around their 10% and 90% points. Its count includes its share of the bonds, so a formally empty shell has one too.", "Energies are from the Fermi level, and states are counted down to −12 eV, or −17 for La 5d, Sn 5s and Sn 5p. A shell may have gaps between its marks, so its centre is a mean and needn't be a level. Weight in a distant band can pull a mark far out, and the centre too.", "Densities of states are of both spins, and are converged to about 5%, except beside narrow peaks and in dips. Those at the Fermi level are averaged over about 0.1 eV, so beside a steep edge they take in its tail.", "The rest of the states lies in shells that aren't named, such as most elements' outer s, or in no orbital, as between the atoms. Most metals' empty p shells aren't projected on, so their neighbours' counts and shares take in part of that weight.", "The d shell of La is wide enough to take in part of the neighbours' states, so its weight in the filled states and at the Fermi level can be too high.", "The f shell of La is empty in the free atom, so its count is mixed in from other states, and its weight in the filled states and at the Fermi level depends much on the projection.", "These states are calculated without spin–orbit coupling, which would split Sn 5p."], "caution": "The crystal's structure or ground state is in some doubt; see the notes after the results.", "values": {"filled_shells": {"La 5d": {"electrons_per_atom": 2.1, "centre_eV": -2.05, "lower_mark_eV": -6.6, "upper_mark_eV": -0.3}, "La 4f": {"electrons_per_atom": 0.2, "centre_eV": -1.32, "lower_mark_eV": -4.9, "upper_mark_eV": -0.1}, "Ag 4d": {"electrons_per_atom": 9.8, "centre_eV": -5.26, "lower_mark_eV": -6.0, "upper_mark_eV": -4.2}, "Sn 5s": {"electrons_per_atom": 1.5, "centre_eV": -7.48, "lower_mark_eV": -9.5, "upper_mark_eV": -2.6}, "Sn 5p": {"electrons_per_atom": 3.0, "centre_eV": -2.7, "lower_mark_eV": -6.1, "upper_mark_eV": -0.6}}, "states_at_the_fermi_level_per_eV_per_atom": 0.44, "mean_states_per_eV_per_atom_in_ranges_from_the_fermi_level": {"−1.5 to 0 eV": 0.52, "−0.3 to 0 eV": 0.45, "0 to 0.3 eV": 0.37, "0 to 1.5 eV": 0.47}, "shares_at_the_fermi_level_percent": {"Sn 5p": 43, "La 5d": 32, "Ag 4d": 8, "La 4f": 6, "Sn 5s": 5, "the rest": 6}, "states_at_the_fermi_level_per_eV_per_atom_of_its_element": {"La 5d": 0.7, "La 4f": 0.13, "Ag 4d": 0.085, "Sn 5s": 0.052, "Sn 5p": 0.48}}, "structure": {"origin_choice": 2, "cell": {"a": 4.59, "c": 11.695}, "sites": [["La", "2c", 0.25, 0.25, 0.2408], ["Ag", "2a", 0.75, 0.25, 0], ["Ag", "2c", 0.25, 0.25, 0.6395], ["Sn", "2b", 0.75, 0.25, 0.5], ["Sn", "2c", 0.25, 0.25, 0.8665]], "relaxed_in": "r²SCAN", "starting_structure": "a guess, made by putting other elements into another crystal's structure, and relaxing or resizing it with learned potentials"}, "ground_state": {"method": "r²SCAN", "program": "our DFT code", "energy_above_hull_meV_per_atom": 26, "magnetic_order": "none"}, "notes_on_the_results": {"notes": ["Within 1.5 eV of the Fermi level the density of states, per eV and atom and averaged over about 0.1 eV, is highest (2.53) at the upper end of that range. Within 1.5 eV of the Fermi level it is lowest (0.080) at +0.65 eV.", "The remaining notes are on the crystal's structure and ground state.", "Another structure of this formula, one built by analogy with a form of LaAg₂Ge₂, in space group I4/mmm, lies 26 meV per atom below the crystal."]}, "run_times": {"this_property": ["Our DFT code, r²SCAN single point with density of states (10 atoms, 192 k-points, 1,176-point k-mesh for the density of states): 40 s on 16 vCPUs (Intel Xeon)."]}}